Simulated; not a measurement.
{"formula": "AcMg2H7", "space_group": "P4_12_12", "property": "orbital make-up of the electronic states", "method": {"name": "r²SCAN, with Löwdin's projections of the states", "program": "our DFT code", "known_error": "In our tests on 61 crystals, our DFT code and VASP agreed within 0.05 eV on a centre and 1 point on a share nine times in ten, but another choice of orbitals often changes a share by 10 to 60% of itself, and typically moves a centre by 0.1 eV, or by 0.3 for an early metal's d and 0.7 for a metal's p."}, "notes": ["Our DFT code projects the states on free atoms' orbitals, made orthogonal by Löwdin's method, and our own script averages over energy, so counts and shares are approximate.", "A shell's centre is the mean energy of the middle 80% of its filled states, over all its element's atoms, and its marks are the means around their 10% and 90% points. Its count includes its share of the bonds, so a formally empty shell has one too.", "Energies are from the valence-band top, and states are counted down to −12 eV, or −17 for Ac 6d. A shell may have gaps between its marks, so its centre is a mean and needn't be a level. Weight in a distant band can pull a mark far out, and the centre too.", "The shares of the highest filled and the lowest empty state are means over any states that are degenerate with them. Those within 0.3 eV can differ, since a flatter band nearby can outweigh that state.", "The rest of the states lies in shells that aren't named, such as most elements' outer s, or in no orbital, as between the atoms. Most metals' empty p shells aren't projected on, so their neighbours' counts and shares take in part of that weight.", "The d shell of Ac is wide enough to take in part of the neighbours' states, so its weight in the filled states can be too high.", "The f shell of Ac is empty in the free atom, so its count is mixed in from other states, and its weight in the filled states depends much on the projection.", "r²SCAN puts the empty f levels of Ac too low, so their share of the lowest empty states can be too high.", "The values leave out spin–orbit coupling.", "The remaining notes are on the crystal's structure and ground state.", "The gap in r²SCAN is typically 20 to 30% too narrow, by our tests."], "structure": {"cell": {"a": 6.467, "c": 9.808}, "sites": [["Ac", "4a", 0.2291, 0.2291, 0], ["Mg", "8b", 0.0173, 0.7372, 0.8977], ["H", "4a", 0.7372, 0.7372, 0], ["H", "8b", 0.0244, 0.9647, 0.1207], ["H", "8b", 0.0537, 0.5621, 0.0739], ["H", "8b", 0.1755, 0.7067, 0.5088]], "relaxed_in": "r²SCAN", "starting_structure": "a guess, made by putting other elements into another crystal's structure, and relaxing or resizing it with learned potentials"}, "values": {"filled_shells": {"Ac 6d": {"electrons_per_atom": 2.1, "centre_eV": -2.58, "lower_mark_eV": -4.8, "upper_mark_eV": -0.9}, "Ac 5f": {"electrons_per_atom": 0.6, "centre_eV": -1.65, "lower_mark_eV": -3.8, "upper_mark_eV": -0.4}, "H 1s": {"electrons_per_atom": 1.4, "centre_eV": -2.37, "lower_mark_eV": -5.0, "upper_mark_eV": -0.6}}, "shares_within_0.3_eV_of_the_valence_band_top_percent": {"H 1s": 80, "Ac 5f": 10, "Ac 6d": 6, "the rest": 4}, "shares_within_0.3_eV_of_the_conduction_band_bottom_percent": {"Ac 6d": 63, "Ac 5f": 12, "H 1s": 5, "the rest": 21}, "shares_of_the_highest_filled_state_percent": {"H 1s": 82, "Ac 5f": 10, "Ac 6d": 4, "the rest": 4}, "shares_of_the_lowest_empty_state_percent": {"Ac 6d": 70, "Ac 5f": 9, "H 1s": 3, "the rest": 17}}, "ground_state": {"method": "r²SCAN", "program": "our DFT code", "energy_above_hull_meV_per_atom": 4, "magnetic_order": "none"}, "run_times": {"this_property": ["Our DFT code, r²SCAN single point with density of states (40 atoms, 48 k-points, 486-point k-mesh for the density of states): 92 s on 16 vCPUs (Intel Xeon)."]}}